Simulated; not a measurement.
{"subject": "a clean grain boundary", "material": "C (diamond)", "boundary": "Σ11 (77-1)/(-5-57)[1-10] asymmetric tilt boundary", "method": "Plane-wave PAW DFT in our DFT code, at 0 K, without vibrations or spin–orbit coupling. The cell is a periodic bicrystal of 228 atoms, with two equivalent boundaries about 10 Å apart. r²SCAN relaxed its atoms (to 0.01 eV/Å, from a shaken start in place of the program's test for saddles) and its third vector, with the other two held at r²SCAN's bulk lattice. The boundary's energy is the bicrystal's excess over the perfect crystal, on the same k-points in the plane. The work of separation is the energy to part one boundary into two faces in the same repeat, so it has no plastic work and no larger reconstruction. The faces are as the cut leaves them, and may keep part of the boundary. r²SCAN relaxed the faces on a coarser mesh, and their energy is on the bicrystal's. The values in HSE06 and PBEsol are single points on r²SCAN's structures, scaled evenly to each method's own bulk volume. The bicrystal's mesh has 7 k-points (5 in HSE06), a Gaussian smearing of 0.01 eV is extrapolated to none, and the smooth cutoff's middle is 450 eV in r²SCAN, 390 eV in HSE06 and 450 eV in PBEsol. The search for lower electronic states was on for these energies.", "search": "Potentials only proposed the structures. 4,620 trials, many with annealing, varied the grains' slide and the boundary's number of atoms, in repeats of up to 2 coincidence cells. Most ran on Tersoff's and Kumagai's potentials for silicon, scaled to this lattice, and the learned potential PET-MAD ranked the best. The first two searches, which were independent, did not end on the same energy. r²SCAN relaxed 7 candidates, and this is the lowest that ended soundly, or the simplest within 0.003 J/m² plus 0.7% of it. The cut is the weakest that the potential found among 150 flat and wavy ones.", "lab_check": "Our energies of semiconductors' boundaries have no lab check, as we found no usable measurement in Si or Ge.", "our_tests": "These are of samples from all our crystals. Of 62 boundaries searched again, about three times as long and from other seeds, 4 fell by 3 to 5% in energy and no other by over 1%. In 30, grains 1.7 times as thick changed the energy by 1.3% on average (at most 6.5%), and the excess volume by 0.03 Å (10% of its mean). Relaxing 13 again, with no symmetry and the program's own tolerances and test for saddles, left 12 within 0.5%, while one grain of the other transformed. On six, VASP's r²SCAN was within 3% of our DFT code's in the work of separation, and in the energy within 4%, or 0.003 J/m² for a twin of 0.02.", "doubts": ["Its work of separation is an upper bound, as a larger repeat or a further search may find a weaker cut.", "Some of these results are doubtful; see the notes after them."], "geometry": {"disorientation_deg": 50.5, "lower_grain's_directions": {"x": "[1-10]", "y": "[-1 -1 -14]"}, "r²SCAN_lattice_constants_A": [3.56, 3.56, 3.56], "in_series": ["the misorientation of the (113) twin, on other planes through [1-10], at 70.5° (the plane's inclination to (113))"]}, "boundary_energy_J_m2": {"r²SCAN": 3.409, "HSE06": 3.458, "PBEsol": 3.255}, "work_of_separation_J_m2": {"r²SCAN": 6.84, "HSE06": 7.46, "PBEsol": 7.3}, "agreement": "The methods agree on the sign of the boundary's energy, and span 6% of r²SCAN's value. The methods agree on the sign of the work of separation, and span 9% of r²SCAN's value.", "r²SCAN_plain_faces": {"about": "r²SCAN relaxed the perfect crystal's slab, 14 Å thick or more and in its smallest repeat, at the flat cut on this plane that the potential found weakest. Where the grains' planes differ, it's the mean of their two slabs. The work to those faces is the work of that cleaving less the boundary's energy.", "work_of_cleaving_the_perfect_crystal_J_m2": 10.45, "work_of_separation_to_those_faces_J_m2": 7.04}, "r²SCAN_form": {"about": "A bond joins atoms within 1.93 Å. An atom is disturbed if its nearest shells, of twelve or more atoms, lie, as a root mean square, over a tenth of the shortest bond from their places in either grain. A hole's radius is the distance from its middle to the nearest nucleus. Counts are for one boundary.", "excess_volume_A3_per_A2": 0.12, "repeat_in_coincidence_cells": 2, "repeat's_area_A2": 63.1, "the_boundary's_plane_is": "no mirror or glide plane", "disturbed_atoms_per_nm2": 107.8, "net_bonds_missing_per_nm2": 0.0, "bonds_cut_in_separation_per_nm2": 22.2, "shortest_distances_A": {"bicrystal": {"C–C": 1.44}, "bulk": {"C–C": 1.54}}, "roomiest_hole's_radius_A": {"bicrystal": 1.8, "bulk": 1.54}}, "r²SCAN_sites": {"about": "The 12 most disturbed of the boundary's unlike sites, and then the bulk's.", "columns": ["element", "height_over_the_boundary_A", "in_each_repeat", "bonds", "shortest_bond_A", "mean_bond_A", "voronoi_volume_A3", "bader_charge_e"], "rows": [["C", -0.01, 1, 4, 1.49, 1.52, 5.7, 0.05], ["C", -1.03, 1, 4, 1.49, 1.58, 5.9, -0.01], ["C", -0.71, 1, 4, 1.51, 1.54, 5.7, -0.03], ["C", -0.88, 1, 4, 1.45, 1.52, 5.5, 0.01], ["C", -0.88, 1, 4, 1.44, 1.52, 5.4, 0.02], ["C", -0.74, 1, 4, 1.5, 1.52, 5.6, -0.01], ["C", 0.35, 1, 4, 1.52, 1.58, 6.2, -0.06], ["C", 0.81, 1, 4, 1.51, 1.53, 5.6, 0.01], ["C", 0.8, 1, 4, 1.5, 1.54, 5.6, 0.0], ["C", 0.51, 1, 4, 1.49, 1.53, 5.6, 0.0], ["C", -0.6, 1, 4, 1.48, 1.56, 5.8, 0.0], ["C", 0.91, 1, 4, 1.52, 1.56, 5.9, 0.0], ["C", "bulk", null, 4, 1.54, 1.54, 5.6, 0.0]]}, "band_edges_eV": {"about": "The bicrystal's levels are of its sampled k-points alone, which can miss their extremes by tenths of an eV, and a level within about 0.05 eV of an edge can't be told from it. The grains' edges are the perfect crystal's, aligned by the potentials at the atoms in their middles, and where the grains differ, the edge nearer to midgap is taken, and their offset alone narrows the cell's gap. A level beyond its edge, or a gap wider than the crystal's, comes from that sampling or the thin grains, and means only that no level was found in the gap there.", "r²SCAN": {"gap": 4.26, "the_perfect_crystal's_gap": 4.36, "highest_filled_level_over_the_valence_edge": -0.31, "lowest_empty_level_over_the_conduction_edge": -0.36, "upper_grain's_edges_over_the_lower's": -0.05}, "HSE06": {"gap": 5.25, "the_perfect_crystal's_gap": 5.36, "highest_filled_level_over_the_valence_edge": -0.32, "lowest_empty_level_over_the_conduction_edge": -0.38, "upper_grain's_edges_over_the_lower's": -0.05}, "PBEsol": {"gap": 3.94, "the_perfect_crystal's_gap": 4.04, "highest_filled_level_over_the_valence_edge": -0.29, "lowest_empty_level_over_the_conduction_edge": -0.34, "upper_grain's_edges_over_the_lower's": -0.05}}, "r²SCAN_other_forms": [{"repeat_in_coincidence_cells": 2, "boundary_energy_J_m2": 3.449, "excess_volume_A3_per_A2": 0.23}, {"repeat_in_coincidence_cells": 1, "boundary_energy_J_m2": 3.522, "excess_volume_A3_per_A2": 0.17}], "r²SCAN_structure": {"about": "The relaxed bicrystal, in Cartesian Å. One boundary lies at z = 10.32, and the other at about 0.", "cell": [[5.035, 0.0, 0.0], [1.259, 12.524, 0.0], [1.265, 3.149, 20.636]], "atoms": ["C 1.07 2.88 0.08", "C 3.97 1.48 0.44", "C 2.51 9.84 0.55", "C 5.03 9.82 0.55", "C 1.23 10.75 0.69", "C 3.79 10.72 0.71", "C 1.24 6.83 0.80", "C 3.76 6.83 0.80", "C 2.50 4.71 0.83", "C 5.01 4.73 0.84", "C 0.38 1.78 1.03", "C 1.45 0.75 1.04", "C 3.76 3.92 1.14", "C 1.24 3.96 1.17", "C 2.51 6.08 1.31", "C 5.01 6.09 1.31", "C 2.92 1.20 1.46", "C 2.50 8.86 1.78", "C 5.03 8.85 1.78", "C 1.25 8.00 1.78", "C 3.76 8.01 1.78", "C 6.22 11.52 2.06", "C 3.72 11.42 2.12", "C 2.48 12.29 2.18", "C 4.85 12.42 2.25", "C 5.14 2.41 2.44", "C 3.84 3.26 2.49", "C 1.33 3.27 2.51", "C 2.64 2.33 2.51", "C 2.51 6.24 2.85", "C 5.03 6.24 2.85", "C 1.25 7.09 3.04", "C 3.77 7.09 3.04", "C 2.48 9.62 3.18", "C 5.01 9.61 3.18", "C 1.21 10.51 3.26", "C 3.75 10.46 3.28", "C 1.26 0.56 3.54", "C 3.76 0.56 3.60", "C 5.05 1.43 3.61", "C 2.53 1.45 3.70", "C 3.81 4.17 3.78", "C 1.30 4.17 3.79", "C 5.05 5.07 3.87", "C 2.54 5.07 3.88", "C 3.76 7.78 4.35", "C 1.25 7.77 4.35", "C 5.02 8.64 4.41", "C 2.49 8.64 4.41", "C 3.77 11.23 4.62", "C 6.28 11.24 4.63", "C 2.51 12.12 4.70", "C 5.03 12.12 4.74", "C 5.05 2.26 4.92", "C 2.53 2.27 4.96", "C 3.80 3.14 4.99", "C 1.27 3.15 5.00", "C 5.04 5.81 5.29", "C 2.52 5.81 5.29", "C 3.77 6.71 5.45", "C 1.25 6.71 5.46", "C 5.02 9.38 5.75", "C 2.50 9.38 5.76", "C 3.77 10.26 5.79", "C 6.28 10.26 5.83", "C 2.52 12.93 6.01", "C 5.04 12.93 6.05", "C 5.05 1.28 6.11", "C 2.53 1.29 6.13", "C 3.80 3.88 6.33", "C 1.27 3.89 6.34", "C 5.05 4.75 6.40", "C 2.53 4.74 6.40", "C 3.76 7.45 6.87", "C 1.24 7.45 6.87", "C 4.99 8.36 6.95", "C 2.49 8.36 6.96", "C 3.76 11.08 7.05", "C 6.27 11.09 7.14", "C 2.53 11.96 7.15", "C 5.04 11.97 7.21", "C 2.54 2.06 7.47", "C 5.08 2.01 7.48", "C 1.28 2.91 7.56", "C 3.81 2.90 7.57", "C 2.53 5.43 7.71", "C 5.04 5.44 7.71", "C 1.26 6.28 7.90", "C 3.78 6.29 7.90", "C 3.65 10.19 8.23", "C 4.96 9.25 8.24", "C 2.45 9.27 8.25", "C 6.19 10.12 8.31", "C 2.70 12.63 8.50", "C 5.07 12.75 8.57", "C 3.83 13.63 8.62", "C 6.37 13.53 8.69", "C 2.53 4.52 8.96", "C 5.04 4.52 8.96", "C 1.27 3.67 8.97", "C 3.79 3.66 8.97", "C 3.38 11.32 9.29", "C 1.28 6.43 9.43", "C 3.79 6.44 9.44", "C 5.05 8.56 9.58", "C 2.54 8.61 9.60", "C 4.84 11.77 9.71", "C 5.91 10.74 9.72", "C 1.29 7.79 9.90", "C 3.79 7.81 9.91", "C 2.54 5.69 9.94", "C 5.05 5.70 9.95", "C 2.50 1.80 10.04", "C 5.06 1.78 10.05", "C 1.27 2.70 10.20", "C 3.79 2.68 10.20", "C 2.33 11.04 10.31", "C 5.22 9.65 10.67", "C 2.56 9.67 10.83", "C 4.96 12.40 11.08", "C 3.72 13.23 11.12", "C 6.26 13.22 11.13", "C 2.44 12.25 11.23", "C 3.82 7.82 11.39", "C 6.33 7.76 11.40", "C 5.05 5.64 11.51", "C 2.54 5.64 11.51", "C 3.85 9.36 11.54", "C 6.36 9.24 11.59", "C 1.26 3.40 11.81", "C 3.78 3.39 11.81", "C 5.06 7.14 11.94", "C 2.55 7.15 11.94", "C 3.79 4.96 12.08", "C 1.27 4.97 12.08", "C 3.75 13.87 12.49", "C 6.28 13.87 12.49", "C 2.52 2.85 12.52", "C 5.03 2.85 12.52", "C 5.01 11.84 12.66", "C 2.49 11.86 12.73", "C 3.80 9.65 13.03", "C 6.30 9.62 13.05", "C 5.02 13.29 13.12", "C 2.50 13.30 13.15", "C 6.28 11.16 13.27", "C 3.77 11.17 13.28", "C 5.05 7.43 13.43", "C 2.53 7.43 13.43", "C 2.54 8.99 13.67", "C 5.05 8.99 13.68", "C 1.27 5.27 13.70", "C 3.79 5.27 13.70", "C 6.30 6.80 14.04", "C 3.79 6.80 14.04", "C 2.52 3.15 14.06", "C 5.04 3.15 14.06", "C 2.53 4.65 14.34", "C 5.04 4.65 14.34", "C 5.03 13.53 14.57", "C 2.51 13.54 14.59", "C 3.78 2.53 14.71", "C 1.26 2.54 14.72", "C 6.28 11.39 14.85", "C 3.77 11.39 14.85", "C 6.29 12.88 15.17", "C 3.77 12.89 15.18", "C 2.53 9.24 15.19", "C 5.04 9.24 15.20", "C 2.51 10.75 15.48", "C 5.03 10.75 15.49", "C 3.78 7.06 15.56", "C 6.30 7.06 15.56", "C 6.30 8.61 15.82", "C 3.78 8.61 15.82", "C 2.53 4.92 15.90", "C 5.04 4.92 15.90", "C 2.52 6.44 16.18", "C 5.03 6.43 16.19", "C 3.79 2.78 16.20", "C 1.27 2.79 16.21", "C 3.78 4.28 16.53", "C 1.28 4.29 16.54", "C 6.29 13.13 16.66", "C 3.78 13.14 16.67", "C 6.31 14.66 16.79", "C 3.79 14.67 16.81", "C 2.52 11.02 17.04", "C 5.03 11.02 17.05", "C 2.52 12.52 17.32", "C 5.04 12.52 17.32", "C 3.77 8.87 17.35", "C 6.29 8.87 17.35", "C 6.29 10.40 17.69", "C 3.77 10.41 17.69", "C 2.51 6.68 17.70", "C 5.02 6.68 17.71", "C 2.51 8.24 17.95", "C 5.02 8.24 17.95", "C 3.79 4.50 18.10", "C 6.32 4.52 18.11", "C 6.32 14.89 18.23", "C 3.80 14.91 18.26", "C 6.29 6.05 18.34", "C 3.75 6.02 18.35", "C 5.07 3.81 18.66", "C 2.55 3.84 18.72", "C 2.52 12.82 18.86", "C 5.04 12.82 18.86", "C 2.54 14.33 18.89", "C 5.07 14.32 18.90", "C 6.29 10.70 19.30", "C 3.77 10.71 19.30", "C 5.01 8.53 19.44", "C 2.50 8.53 19.44", "C 3.78 12.28 19.57", "C 6.30 12.27 19.57", "C 6.24 6.44 19.79", "C 3.71 6.31 19.84", "C 2.51 10.03 19.88", "C 5.02 10.04 19.88", "C 6.26 7.91 19.98", "C 3.74 7.85 19.99", "C 5.12 3.43 20.16", "C 2.55 14.98 20.26", "C 5.10 14.96 20.26", "C 2.60 3.27 20.30", "C 5.00 6.00 20.55"]}, "notes_on_the_results": {"doubts": ["Few or none of the search's random starts led straight to this form, so a lower one may well exist.", "In r²SCAN, HSE06 and PBEsol the cleaved cell is spin-polarised."]}, "run_times": ["search for the boundary's low forms, on Tersoff's potential for silicon (in LAMMPS) and the learned potential PET-MAD, 3 runs: 1,404 to 1,759 s each on 16 vCPUs (AMD EPYC).", "search for the boundary's low forms, on Kumagai's potential for silicon (in LAMMPS) and the learned potential PET-MAD, 3 runs: 1,322 to 1,709 s each on 16 vCPUs (AMD EPYC).", "r²SCAN relaxation of the bulk, in our DFT code (2 atoms): 4 s on 16 vCPUs (AMD EPYC).", "r²SCAN relaxation of one form of the boundary, with single points of it and of the perfect crystal, in our DFT code, 7 runs (114 to 236 atoms): 13 to 18 s each on one H100.", "r²SCAN single points of the bicrystal and the perfect crystal, in our DFT code, 3 runs (116 to 236 atoms): 13 to 17 s each on one H100.", "search for the weakest cut, on the learned potential PET-MAD (228 atoms): 463 s on 16 vCPUs (AMD EPYC).", "r²SCAN relaxation and single point of the cleaved cell, in our DFT code, 3 runs (80 to 228 atoms): 39 to 99 s each on one H100.", "HSE06 relaxation of the bulk, in our DFT code (2 atoms): 16 s on 16 vCPUs (AMD EPYC).", "HSE06 single points of the bicrystal and the perfect crystal, in our DFT code (228 atoms): 44 s on one H100.", "HSE06 single point of the cleaved cell, in our DFT code (228 atoms): 83 s on one H100.", "PBEsol relaxation of the bulk, in our DFT code (2 atoms): 5 s on 16 vCPUs (AMD EPYC).", "PBEsol single points of the bicrystal and the perfect crystal, in our DFT code (228 atoms): 17 s on one H100.", "PBEsol single point of the cleaved cell, in our DFT code (228 atoms): 27 s on one H100.", "search for the perfect crystal's weakest flat cut, on the learned potential PET-MAD (80 atoms): 96 s on 8 vCPUs (AMD EPYC)."]}